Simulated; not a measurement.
{"formula": "Ca3Ni4Al7", "space_group": "C2/m", "property": "plasma frequency and Fermi velocity", "method": {"name": "r²SCAN", "program": "The DFT code and BoltzTraP2 26.3.1", "known_error": "In our tests on 28 metals, its plasma frequencies missed the measured ones by 13% in the median and were mostly too high, most of all in the magnets Fe and FeSn, at 1.7 and 2.6 times the measured."}, "notes": ["BoltzTraP2 interpolated the bands from 4979 irreducible k-points. The sums over the Fermi surface are at 300 K, without spin–orbit coupling. The plasma frequency is Drude's, unscreened. All electrons are taken to have one mean free path λ, which isn't calculated. Correlations that make electrons heavier are left out."], "values": {"plasma_frequency_eV": 3.61, "rms_fermi_velocity_1e5_m_per_s": 4.49, "resistivity_times_mean_free_path_1e-16_ohm_m2": 18.3, "lowest_plasma_frequency_eV": 2.24, "highest_plasma_frequency_eV": 4.68, "resistivity_times_mean_free_path_along_best_axis_1e-16_ohm_m2": 11.4, "resistivity_times_mean_free_path_along_worst_axis_1e-16_ohm_m2": 41.9}, "structure": {"cell": {"a": 15.016, "b": 4.144, "c": 9.344, "beta": 124.57}, "sites": [["Ca", "2a", 0, 0, 0], ["Ca", "4i", 0.3062, 0, 0.3021], ["Ni", "4i", 0.1099, 0, 0.8256], ["Ni", "4i", 0.3339, 0, 0.7083], ["Al", "2c", 0, 0, 0.5], ["Al", "4i", 0.1546, 0, 0.4173], ["Al", "4i", 0.3145, 0, 0.9808], ["Al", "4i", 0.4956, 0, 0.7121]], "relaxed_in": "r²SCAN", "starting_structure": "a guess, made by putting other elements into a known structure and scaling its cell"}, "ground_state": {"method": "r²SCAN", "program": "dft", "energy_above_hull_meV_per_atom": 113, "magnetic_order": "none"}, "notes_on_the_results": {"notes": ["The plasma frequency is 4.68 eV along b, 3.48 normal to the bc plane and 2.24 along c, with a root mean square of 3.61. On their own k-mesh, these sums have 0.42 states per eV and atom at the Fermi level.", "The resistivity times λ is 11.4 × 10⁻¹⁶ Ω m² along b, 19.1 at 4° from the normal to the bc plane and 41.9 at 4° from c, with a harmonic mean of 18.3."]}, "run_times": {"this_property": ["r²SCAN single point with band energies, 14 runs (14 atoms, 200 k-points): from 13 s (bands at 95 k-points) to 33 s (bands at 996 k-points) on 16 vCPUs, summing to 5.2 min.", "BoltzTraP2, band interpolation and Boltzmann transport, 4 runs (14 atoms, 9 bands): from 3 s (95 irreducible k-points) to 22 s (1,789 irreducible k-points) on 4 vCPUs (AMD EPYC), summing to 34 s.", "BoltzTraP2, band interpolation and Boltzmann transport (14 atoms, 9 bands, 4,979 irreducible k-points): 62 s on 32 vCPUs (AMD EPYC).", "Together these used 2.0 vCPU-hours."]}}